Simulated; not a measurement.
{"formula": "Zr9Mo4Ru", "space_group": "P6_3/mmc", "property": "plasma frequency and Fermi velocity", "method": {"name": "r²SCAN", "program": "The DFT code and BoltzTraP2 26.3.1", "known_error": "In our tests on 28 metals, its plasma frequencies missed the measured ones by 13% in the median and were mostly too high, most of all in the magnets Fe and FeSn, at 1.7 and 2.6 times the measured."}, "notes": ["BoltzTraP2 interpolated the bands from 576 irreducible k-points. The sums over the Fermi surface are at 300 K, without spin–orbit coupling. The plasma frequency is Drude's, unscreened. All electrons are taken to have one mean free path λ, which isn't calculated. Correlations that make electrons heavier are left out."], "structure": {"cell": {"a": 8.837, "c": 8.463}, "sites": [["Zr", "6h", 0.5431, 0.0862, 0.25], ["Zr", "12k", 0.1992, 0.3984, 0.0548], ["Mo", "2a", 0, 0, 0], ["Mo", "6h", 0.8908, 0.7816, 0.25], ["Ru", "2c", "1/3", "2/3", 0.25]], "relaxed_in": "r²SCAN", "starting_structure": "a guess, made by putting other elements into another crystal's structure, and relaxing or resizing it with learned potentials"}, "values": {"plasma_frequency_eV": 2.27, "rms_fermi_velocity_1e5_m_per_s": 2.32, "resistivity_times_mean_free_path_1e-16_ohm_m2": 24.6, "lowest_plasma_frequency_eV": 2.19, "highest_plasma_frequency_eV": 2.43, "resistivity_times_mean_free_path_along_best_axis_1e-16_ohm_m2": 22.2, "resistivity_times_mean_free_path_along_worst_axis_1e-16_ohm_m2": 26.0}, "ground_state": {"method": "r²SCAN", "program": "dft", "energy_above_hull_meV_per_atom": 33, "magnetic_order": "none"}, "notes_on_the_results": {"notes": ["The plasma frequency is 2.19 eV in the ab plane and 2.43 along c, with a root mean square of 2.27. On their own k-mesh, these sums have 0.75 states per eV and atom at the Fermi level.", "The resistivity times λ is 26.0 × 10⁻¹⁶ Ω m² in the ab plane and 22.2 along c, with a harmonic mean of 24.6."]}, "run_times": {"this_property": ["r²SCAN single point with band energies, 10 runs (28 atoms, 5×5×5 k-mesh): from 26 s (bands at 24 k-points) to 2.5 min (bands at 320 k-points) on 16 vCPUs, summing to 12 min.", "BoltzTraP2, band interpolation and Boltzmann transport, 5 runs (28 atoms, 19 bands): from 5 s (24 irreducible k-points) to 15 s (576 irreducible k-points) on 4 vCPUs (Intel Xeon), summing to 37 s.", "Together these used 3.4 vCPU-hours."]}}